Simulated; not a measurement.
{"material": "I-42m Cu₂CdGeTe₄(110) on Pmc2₁ ScAlN₂(110) [wurtzite (10-10)]", "family": "junctions of semiconductors and insulators", "design": {"substrate": "ScAlN2", "film": "Cu2CdGeTe4", "fit": 1}, "method": "One abrupt interface between two stoichiometric slabs in vacuum, at 0 K, with the film strained to the substrate. Indices are on the axes of each space group's standard setting. Each crystal was relaxed beforehand in r²SCAN+rVV10 in VASP. The learned potential PET-MAD ranked its faces and endings, and with D3 chose the arrangement, and but for magnetic metals and some other magnets set the film's thinning and inner displacements and each slab's far face, which DFT holds as they are. r²SCAN+rVV10 in our DFT code (PAW, 480 eV, dipole correction) relaxed up to 6 Å on each side of the interface, and the same atoms of each slab alone, for up to three pairs of endings. The values are those of the pair with the highest work of separation less the cost of its two cuts, which is the potential's less what the bare slabs gain in DFT. Band edges are those of the unstrained bulk crystals in HSE06, plus any spin–orbit shift from r²SCAN in VASP, lined up by the atoms' potentials in each slab's middle, and followed to the interface along any field there.", "check_against_measurements": {"summary": "The valence offsets were compared with published measurements on 103 pairs, whatever face was measured, and the conduction offsets on 40, many of them derived from measured gaps. They were 0.91 and 0.93 eV off (root mean square). Half of the valence offsets were within 0.38 eV, but 19 missed by over 1 eV, and the worst by 3.9 eV. Sorted afterwards, those with a face that is said to be made neutral by a partly filled plane, or with a warning of a field, did no better than predicting no change, and those with a gap of over 6 eV were about 1.2 eV off. The work and the dipole are unchecked. About a fifth of the library was added after this comparison: most of its magnets, ordered alloys and semimetals, every crystal of over 24 atoms, and those with Pr, Nd or a noble gas.", "properties": {"valence offset": {"bar": "missed, with a mean error in a change of 0.92 eV, against a bar of 0.35 and 1.76 for predicting no change", "least_change_taken_as_resolved": "0.95 eV"}, "conduction offset": {"bar": "missed, with a mean error in a change of 0.70 eV, against a bar of 0.35 and 1.42 for predicting no change", "least_change_taken_as_resolved": "0.95 eV"}}}, "known_limit": "Our DFT code often warns that a k-mesh, which is shifted off Γ, lacks the crystal's symmetry. For 107 bulk crystals with that warning, the HSE06 gaps were within 0.1 eV of VASP's. Its effect on the slabs is untested.", "warnings": ["Spin–orbit coupling may close or invert Cu₂CdGeTe₄'s gap, which these edges don't allow for, so they may be out by a few tenths of an eV.", "ScAlN₂ is a small ordered cell, which stands for a crystal whose mixed atoms are usually disordered. Its gap and band edges may differ from a random one's by a few tenths of an eV.", "Nothing tests how far the two crystals would react in time, or whether this interface could be grown. Other faces, endings or oxygen contents can give very different values."], "caution": "Some of these results are doubtful; see the notes after them.", "substrate": {"formula": "ScAlN2", "space_group": "Pmc2_1", "lattice_lengths_A": [3.322, 5.916, 4.934], "face": "(110)", "cells_in_the_ending": 1, "outer_planes_before_relaxing": "ScAlN₂, ScAlN₂ at 1.0 Å, ScAlN₂ at 3.0 Å", "on_the_relaxed_bare_face": "each element's outermost atom lies at a depth of 0.0 Å for Sc, 0.1 Å for N and 0.5 Å for Al", "hse06_gap_eV": 4.21, "r2scan_rvv10_gap_without_spin_orbit_coupling_eV": 3.37, "spin_orbit_coupling_included": false, "bare_ionisation_energy_eV": 5.17, "bare_electron_affinity_eV": 0.96}, "film": {"formula": "Cu2CdGeTe4", "space_group": "I-42m", "lattice_lengths_A": [6.153, 6.153, 11.938], "face": "(110)", "cells_in_the_ending": 1, "outer_planes_before_relaxing": "CuTe, CdGeTe₂ at 2.2 Å (the cut goes through a plane of Cu₂Te₂, and leaves it partly filled, with CuTe)", "on_the_relaxed_bare_face": "each element's outermost atom lies at a depth of 0.0 Å for Te, 0.8 Å for Cu, 2.2 Å for Ge and 3.0 Å for Cd", "note": "The lattice lengths are the unstrained crystal's, and the bare levels the strained film's.", "hse06_gap_eV": 0.53, "r2scan_rvv10_gap_without_spin_orbit_coupling_eV": 0.16, "spin_orbit_coupling_included": true, "bare_ionisation_energy_eV": 5.18, "bare_electron_affinity_eV": 4.66}, "fit": "2 cells of Cu₂CdGeTe₄(110) on 3 of ScAlN₂(110), with [1-10] along [1-11], in 100.4 Å² and 264 atoms; the film is strained by +0.7% and −4.0% in the plane and +1.1% along its normal", "values": {"valence_offset_eV": 1.15, "conduction_offset_eV": -2.53, "work_of_separation_J_per_m2": 0.93, "shortest_distance_across_A": 1.89, "interface_dipole_eV": 1.16, "alignment": "straddling (type I), with the lower conduction edge in Cu₂CdGeTe₄ and the higher valence edge in Cu₂CdGeTe₄"}, "standard_errors": {}, "definitions": {"valence_offset_eV": "The film's valence edge less the substrate's.", "conduction_offset_eV": "The film's conduction edge less the substrate's.", "work_of_separation_J_per_m2": "The energy to part the interface into two relaxed slabs, with the film still strained.", "shortest_distance_across_A": "The shortest distance between an atom of the substrate and one of the film.", "interface_dipole_eV": "How far joining raises the film's levels against the substrate's, from where a common vacuum level puts them."}, "search": ["the learned potential PET-MAD, with D3's dispersion, relaxed 32 placings, and has a work of separation of 0.97 J/m² for this one", "ScAlN₂ ends, before relaxing and in one cell of its face, in ScAlN₂, ScAlN₂ at 1.0 Å, ScAlN₂ at 3.0 Å", "Cu₂CdGeTe₄ ends, before relaxing and in one cell of its face, in CuTe, CdGeTe₂ at 2.2 Å (the cut goes through a plane of Cu₂Te₂, and leaves it partly filled, with CuTe)", "ScAlN₂'s indices are on its ordered cell's axes, and its (110) is the (10-10) face of its parent wurtzite"], "other_endings": [], "bonding": "shortest distance across 1.89 Å (Cu–N, the film's atom first); contacts within 1.17 times their covalent radii and 0.7 Å of both atoms' shortest: Cu–N 2.0 per nm² at 1.89–1.90 Å, Cu–Al 1.0 per nm² at 2.56 Å, Te–Sc 3.0 per nm² at 2.89–3.45 Å", "structure": {"cell_A": [[4.934, 6.784, 0.0], [-9.868, 6.784, 0.0], [0.0, 0.0, 60.48]], "symbols": "N Sc Al N N Al Sc N N Sc Al N N Al Sc N N Sc Al N N Al Sc N N Sc Al N N Al Sc N N Sc Al N N Al Sc N N Sc Al N N Al Sc N N Sc Al N N Al Sc N N Sc Al N N Al Sc N N Sc Al N N Al Sc N N Sc Al N N Al Sc N N Sc Al N N Al Sc N N Sc Al N N Al Sc N N Sc Al N N Al Sc N N Sc Al N N Al Sc N N Sc Al N N Al Sc N N Sc Al N N Al Sc N N Sc Al N N Al Sc N N Sc Al N N Al Sc N N Sc Al N N Al Sc N N Sc Al N N Al Sc N N Sc Al N N Al Sc N Cu Te Cd Ge Te Te Te Cu Cu Te Cd Ge Te Te Te Cu Cu Te Cd Ge Te Te Te Cu Cu Te Cd Ge Te Te Te Cu Cu Te Cd Ge Te Te Te Cu Cu Te Cd Ge Te Te Te Cu Cu Te Cd Ge Te Te Te Cu Cu Te Cd Ge Te Te Te Cu Cu Te Cd Ge Te Te Te Cu Cu Te Cd Ge Te Te Te Cu Cu Te Cd Ge Te Te Te Cu Cu Te Cd Ge Te Te Te Cu", "substrate_atoms": 168, "positions_from_the_learned_potential_A": [[-5.37, 4.73, 7.05], [-2.42, 11.46, 6.89], [-2.27, 8.01, 7.37], [-0.53, 7.91, 7.01], [-7.93, 6.41, 7.82], [-4.9, 13.14, 7.86], [-0.01, 9.66, 7.88], [-2.77, 9.68, 7.98], [-5.26, 6.38, 9.82], [-7.41, 6.29, 9.85], [-2.37, 9.66, 9.9], [-0.5, 9.54, 9.91], [-2.96, 8.08, 10.71], [-4.86, 7.99, 10.78], [-4.94, 4.52, 10.82], [-2.78, 11.26, 10.87], [-0.31, 8.01, 12.69], [-2.47, 7.97, 12.71], [-2.38, 11.28, 12.76], [-5.43, 4.39, 12.81], [-2.96, 9.74, 13.62], [-4.84, 9.63, 13.68], [-4.94, 6.16, 13.73], [-7.71, 6.12, 13.75], [-0.31, 9.64, 15.58], [-2.47, 9.59, 15.61], [-7.31, 6.12, 15.65], [-5.43, 6.02, 15.71], [-2.96, 11.36, 16.52], [-4.84, 11.26, 16.58], [-0.0, 7.78, 16.62], [-2.77, 7.74, 16.65], [-5.24, 4.48, 18.48], [-2.47, 11.22, 18.5], [-2.38, 7.75, 18.55], [-0.5, 7.64, 18.61], [-7.9, 6.2, 19.41], [-4.84, 12.88, 19.47], [-0.0, 9.41, 19.52], [-2.77, 9.37, 19.54], [-5.25, 6.13, 21.35], [-7.42, 6.09, 21.41], [-2.38, 9.39, 21.43], [-0.49, 9.31, 21.51], [-2.95, 7.84, 22.3], [-4.82, 7.73, 22.32], [-4.97, 4.33, 22.39], [-2.78, 11.0, 22.39], [-0.26, 7.75, 24.22], [-2.43, 7.73, 24.33], [-2.45, 11.05, 24.35], [-5.49, 4.27, 24.41], [-2.94, 9.49, 25.21], [-4.7, 9.34, 24.9], [-4.76, 5.95, 25.39], [-8.03, 5.87, 25.03], [-5.37, 11.51, 7.05], [2.52, 4.68, 6.89], [-7.2, 8.01, 7.37], [-5.46, 7.91, 7.01], [1.93, 6.41, 7.82], [0.04, 6.36, 7.86], [-4.94, 9.66, 7.88], [-7.7, 9.68, 7.98], [4.61, 6.38, 9.82], [2.46, 6.29, 9.85], [-7.3, 9.66, 9.9], [-5.43, 9.54, 9.91], [-7.9, 8.08, 10.71], [0.08, 1.21, 10.78], [-4.94, 11.3, 10.82], [2.16, 4.48, 10.87], [-5.24, 8.01, 12.69], [-7.4, 7.97, 12.71], [2.56, 4.5, 12.76], [-5.43, 11.18, 12.81], [1.97, 2.95, 13.62], [0.09, 2.85, 13.68], [-4.94, 12.94, 13.73], [2.16, 6.12, 13.75], [-5.24, 9.64, 15.58], [-7.4, 9.59, 15.61], [2.56, 6.12, 15.65], [-5.43, 12.8, 15.71], [1.97, 4.58, 16.52], [0.09, 4.47, 16.58], [-4.94, 7.78, 16.62], [-7.71, 7.74, 16.65], [-5.24, 11.26, 18.48], [2.46, 4.44, 18.5], [-7.31, 7.75, 18.55], [-5.43, 7.64, 18.61], [1.97, 6.2, 19.41], [0.09, 6.1, 19.47], [-4.94, 9.41, 19.52], [-7.71, 9.37, 19.54], [-5.25, 12.89, 21.37], [2.45, 6.07, 21.41], [-7.32, 9.37, 21.44], [-5.43, 9.3, 21.52], [-7.92, 7.85, 22.34], [0.07, 0.93, 22.34], [-4.92, 11.08, 22.41], [2.12, 4.19, 22.4], [-5.21, 7.69, 24.22], [-7.37, 7.66, 24.33], [2.5, 4.22, 24.3], [-5.49, 10.9, 24.43], [1.9, 2.69, 25.22], [0.15, 2.56, 24.84], [-5.05, 12.71, 25.37], [2.08, 5.86, 25.05], [-0.44, 4.73, 7.05], [-2.42, 4.68, 6.89], [2.67, 8.01, 7.37], [-0.53, 1.12, 7.01], [-3.0, 6.41, 7.82], [-4.9, 6.36, 7.86], [-0.01, 2.88, 7.88], [-2.77, 2.9, 7.98], [-0.33, 6.38, 9.82], [-2.48, 6.29, 9.85], [-2.37, 2.87, 9.9], [-0.5, 2.75, 9.91], [1.97, 8.08, 10.71], [0.08, 7.99, 10.78], [-0.01, 4.52, 10.82], [-2.78, 4.48, 10.87], [-0.31, 1.23, 12.69], [2.46, 7.97, 12.71], [-2.38, 4.5, 12.76], [-0.5, 4.39, 12.81], [-2.96, 2.95, 13.62], [0.09, 9.63, 13.68], [-0.0, 6.16, 13.73], [-2.77, 6.12, 13.75], [-0.31, 2.85, 15.58], [-2.47, 2.81, 15.61], [-2.38, 6.12, 15.65], [-0.5, 6.02, 15.71], [-2.96, 4.58, 16.52], [-4.84, 4.47, 16.58], [-0.0, 1.0, 16.62], [2.16, 7.74, 16.65], [-0.31, 4.48, 18.48], [-2.47, 4.44, 18.5], [2.56, 7.75, 18.55], [-0.5, 0.86, 18.61], [-2.96, 6.2, 19.41], [-4.84, 6.1, 19.47], [-0.0, 2.63, 19.52], [-2.77, 2.59, 19.54], [-0.31, 6.12, 21.36], [-2.48, 6.07, 21.4], [-2.39, 2.6, 21.44], [-0.5, 2.51, 21.51], [1.97, 7.85, 22.31], [0.1, 7.74, 22.31], [-0.02, 4.29, 22.37], [-2.8, 4.21, 22.43], [-0.41, 0.93, 24.24], [2.38, 7.74, 24.34], [-2.41, 4.28, 24.36], [-0.53, 4.15, 24.4], [-3.07, 2.78, 25.32], [0.08, 9.43, 24.89], [0.06, 5.93, 25.32], [-2.77, 5.9, 25.16], [-4.2, 12.11, 52.77], [-1.38, 3.1, 53.59], [-4.81, 5.7, 50.61], [-0.13, 2.77, 51.41], [-2.4, 6.95, 51.09], [-0.02, 9.96, 51.6], [-1.46, 3.56, 49.25], [-6.44, 9.72, 49.23], [-8.72, 6.05, 48.96], [-6.43, 7.12, 48.9], [-0.13, 2.84, 46.87], [-5.05, 6.21, 46.88], [-4.85, 3.62, 46.88], [-2.52, 6.84, 46.87], [-6.39, 7.09, 44.8], [-8.77, 6.23, 44.68], [-6.31, 9.61, 44.67], [-1.46, 3.7, 44.55], [-5.06, 6.23, 42.48], [-0.12, 2.81, 42.48], [-2.38, 7.01, 42.48], [-4.99, 3.45, 42.48], [-1.45, 3.7, 40.41], [-6.31, 9.62, 40.28], [-8.78, 6.22, 40.27], [-6.39, 7.09, 40.15], [-0.13, 2.84, 38.08], [-5.05, 6.21, 38.08], [-4.85, 3.62, 38.08], [-2.52, 6.84, 38.08], [-6.39, 7.09, 36.01], [-8.77, 6.23, 35.89], [-6.31, 9.61, 35.88], [-1.46, 3.7, 35.76], [-5.06, 6.23, 33.68], [-0.12, 2.81, 33.69], [-2.38, 7.01, 33.69], [-4.99, 3.45, 33.68], [-1.45, 3.73, 31.62], [-6.34, 9.53, 31.49], [-9.0, 6.28, 31.28], [-6.53, 7.01, 31.48], [-2.14, 9.42, 29.8], [-4.98, 6.45, 29.47], [-4.63, 3.81, 29.25], [-2.4, 6.8, 29.05], [-6.64, 6.72, 27.51], [-3.63, 2.94, 27.12], [-1.73, 5.33, 52.77], [-3.85, 9.89, 53.59], [2.59, 5.7, 50.61], [-2.59, 9.56, 51.41], [0.07, 0.16, 51.09], [-7.42, 9.96, 51.6], [-3.92, 10.34, 49.25], [-3.97, 2.94, 49.23], [-1.32, 6.05, 48.96], [0.97, 7.12, 48.9], [-2.59, 9.63, 46.87], [2.35, 6.21, 46.88], [2.55, 3.62, 46.88], [-0.06, 0.06, 46.87], [1.01, 7.09, 44.8], [-1.37, 6.23, 44.68], [-3.84, 2.83, 44.67], [-3.93, 10.48, 44.55], [2.34, 6.23, 42.48], [-2.59, 9.6, 42.48], [0.08, 0.23, 42.48], [2.41, 3.45, 42.48], [-3.92, 10.48, 40.41], [-3.84, 2.83, 40.28], [-1.38, 6.22, 40.27], [1.01, 7.09, 40.15], [-2.59, 9.63, 38.08], [2.35, 6.21, 38.08], [2.55, 3.62, 38.08], [-0.06, 0.06, 38.08], [1.01, 7.09, 36.01], [-1.37, 6.23, 35.89], [-3.84, 2.83, 35.88], [-3.93, 10.48, 35.76], [2.34, 6.23, 33.68], [-2.59, 9.6, 33.69], [0.08, 0.23, 33.69], [2.41, 3.45, 33.68], [-3.96, 10.48, 31.6], [-3.83, 2.82, 31.49], [-1.44, 6.34, 31.39], [1.01, 7.07, 31.47], [0.17, 2.26, 29.95], [2.19, 6.07, 29.36], [-7.31, 10.26, 29.21], [4.72, 6.55, 28.87], [0.48, 7.22, 27.83], [-7.34, 9.13, 26.96]], "relaxed_positions_A": [[-5.37, 4.73, 7.05], [-2.42, 11.46, 6.89], [-2.27, 8.01, 7.37], [-0.53, 7.91, 7.01], [-7.93, 6.41, 7.82], [-4.9, 13.14, 7.86], [-0.01, 9.66, 7.88], [-2.77, 9.68, 7.98], [-5.26, 6.38, 9.82], [-7.41, 6.29, 9.85], [-2.37, 9.66, 9.9], [-0.5, 9.54, 9.91], [-2.96, 8.08, 10.71], [-4.86, 7.99, 10.78], [-4.94, 4.52, 10.82], [-2.78, 11.26, 10.87], [-0.31, 8.01, 12.69], [-2.47, 7.97, 12.71], [-2.38, 11.28, 12.76], [-5.43, 4.39, 12.81], [-2.96, 9.74, 13.62], [-4.84, 9.63, 13.68], [-4.94, 6.16, 13.73], [-7.71, 6.12, 13.75], [-0.31, 9.64, 15.58], [-2.47, 9.59, 15.61], [-7.31, 6.12, 15.65], [-5.43, 6.02, 15.71], [-2.96, 11.36, 16.52], [-4.84, 11.26, 16.58], [-0.0, 7.78, 16.62], [-2.77, 7.74, 16.65], [-5.24, 4.48, 18.48], [-2.47, 11.22, 18.5], [-2.38, 7.75, 18.55], [-0.5, 7.64, 18.61], [-7.9, 6.2, 19.41], [-4.84, 12.88, 19.47], [-0.0, 9.41, 19.52], [-2.77, 9.37, 19.54], [-5.25, 6.12, 21.36], [-7.42, 6.08, 21.41], [-2.37, 9.38, 21.43], [-0.49, 9.31, 21.51], [-2.94, 7.84, 22.29], [-4.81, 7.72, 22.32], [-4.96, 4.32, 22.39], [-2.79, 10.99, 22.38], [-0.26, 7.74, 24.22], [-2.42, 7.73, 24.31], [-2.44, 11.04, 24.34], [-5.48, 4.26, 24.4], [-2.95, 9.48, 25.2], [-4.7, 9.33, 24.91], [-4.76, 5.95, 25.38], [-8.02, 5.86, 24.99], [-5.37, 11.51, 7.05], [2.52, 4.68, 6.89], [-7.2, 8.01, 7.37], [-5.46, 7.91, 7.01], [1.93, 6.41, 7.82], [0.04, 6.36, 7.86], [-4.94, 9.66, 7.88], [-7.7, 9.68, 7.98], [4.61, 6.38, 9.82], [2.46, 6.29, 9.85], [-7.3, 9.66, 9.9], [-5.43, 9.54, 9.91], [-7.9, 8.08, 10.71], [0.08, 1.21, 10.78], [-4.94, 11.3, 10.82], [2.16, 4.48, 10.87], [-5.24, 8.01, 12.69], [-7.4, 7.97, 12.71], [2.56, 4.5, 12.76], [-5.43, 11.18, 12.81], [1.97, 2.95, 13.62], [0.09, 2.85, 13.68], [-4.94, 12.94, 13.73], [2.16, 6.12, 13.75], [-5.24, 9.64, 15.58], [-7.4, 9.59, 15.61], [2.56, 6.12, 15.65], [-5.43, 12.8, 15.71], [1.97, 4.58, 16.52], [0.09, 4.47, 16.58], [-4.94, 7.78, 16.62], [-7.71, 7.74, 16.65], [-5.24, 11.26, 18.48], [2.46, 4.44, 18.5], [-7.31, 7.75, 18.55], [-5.43, 7.64, 18.61], [1.97, 6.2, 19.41], [0.09, 6.1, 19.47], [-4.94, 9.41, 19.52], [-7.71, 9.37, 19.54], [-5.26, 12.88, 21.37], [2.45, 6.06, 21.42], [-7.31, 9.37, 21.44], [-5.42, 9.3, 21.52], [-7.92, 7.84, 22.33], [0.07, 0.93, 22.34], [-4.93, 11.07, 22.42], [2.12, 4.18, 22.41], [-5.22, 7.68, 24.22], [-7.38, 7.66, 24.33], [2.5, 4.21, 24.32], [-5.5, 10.9, 24.44], [1.89, 2.68, 25.25], [0.14, 2.55, 24.87], [-5.02, 12.7, 25.36], [2.06, 5.86, 25.02], [-0.44, 4.73, 7.05], [-2.42, 4.68, 6.89], [2.67, 8.01, 7.37], [-0.53, 1.12, 7.01], [-3.0, 6.41, 7.82], [-4.9, 6.36, 7.86], [-0.01, 2.88, 7.88], [-2.77, 2.9, 7.98], [-0.33, 6.38, 9.82], [-2.48, 6.29, 9.85], [-2.37, 2.87, 9.9], [-0.5, 2.75, 9.91], [1.97, 8.08, 10.71], [0.08, 7.99, 10.78], [-0.01, 4.52, 10.82], [-2.78, 4.48, 10.87], [-0.31, 1.23, 12.69], [2.46, 7.97, 12.71], [-2.38, 4.5, 12.76], [-0.5, 4.39, 12.81], [-2.96, 2.95, 13.62], [0.09, 9.63, 13.68], [-0.0, 6.16, 13.73], [-2.77, 6.12, 13.75], [-0.31, 2.85, 15.58], [-2.47, 2.81, 15.61], [-2.38, 6.12, 15.65], [-0.5, 6.02, 15.71], [-2.96, 4.58, 16.52], [-4.84, 4.47, 16.58], [-0.0, 1.0, 16.62], [2.16, 7.74, 16.65], [-0.31, 4.48, 18.48], [-2.47, 4.44, 18.5], [2.56, 7.75, 18.55], [-0.5, 0.86, 18.61], [-2.96, 6.2, 19.41], [-4.84, 6.1, 19.47], [-0.0, 2.63, 19.52], [-2.77, 2.59, 19.54], [-0.31, 6.11, 21.36], [-2.48, 6.07, 21.41], [-2.38, 2.6, 21.44], [-0.5, 2.5, 21.51], [1.98, 7.84, 22.3], [0.11, 7.73, 22.31], [-0.02, 4.29, 22.39], [-2.8, 4.2, 22.42], [-0.41, 0.93, 24.24], [2.37, 7.74, 24.34], [-2.41, 4.27, 24.35], [-0.53, 4.14, 24.41], [-3.06, 2.78, 25.32], [0.08, 9.42, 24.92], [0.06, 5.93, 25.31], [-2.79, 5.9, 25.12], [-4.2, 12.12, 52.8], [-1.38, 3.11, 53.62], [-4.81, 5.71, 50.64], [-0.12, 2.78, 51.44], [-2.39, 6.95, 51.13], [-0.01, 9.97, 51.64], [-1.45, 3.56, 49.28], [-6.44, 9.73, 49.27], [-8.72, 6.06, 48.99], [-6.43, 7.13, 48.93], [-0.12, 2.85, 46.91], [-5.05, 6.21, 46.91], [-4.85, 3.63, 46.91], [-2.52, 6.85, 46.91], [-6.38, 7.1, 44.84], [-8.77, 6.23, 44.72], [-6.31, 9.62, 44.71], [-1.46, 3.71, 44.59], [-5.06, 6.24, 42.51], [-0.12, 2.82, 42.52], [-2.38, 7.02, 42.51], [-4.99, 3.46, 42.51], [-1.45, 3.7, 40.44], [-6.3, 9.62, 40.32], [-8.77, 6.23, 40.31], [-6.39, 7.1, 40.19], [-0.12, 2.85, 38.11], [-5.05, 6.21, 38.12], [-4.85, 3.63, 38.12], [-2.52, 6.85, 38.12], [-6.38, 7.1, 36.04], [-8.77, 6.23, 35.92], [-6.31, 9.62, 35.91], [-1.46, 3.71, 35.79], [-5.06, 6.24, 33.72], [-0.12, 2.82, 33.72], [-2.38, 7.02, 33.72], [-4.99, 3.46, 33.72], [-1.45, 3.74, 31.65], [-6.36, 9.54, 31.5], [-9.0, 6.27, 31.33], [-6.55, 7.02, 31.54], [-2.18, 9.5, 29.75], [-5.01, 6.43, 29.53], [-4.63, 3.8, 29.26], [-2.45, 6.84, 29.15], [-6.65, 6.66, 27.55], [-3.6, 2.89, 27.13], [-1.73, 5.34, 52.8], [-3.85, 9.89, 53.62], [2.59, 5.71, 50.64], [-2.59, 9.57, 51.44], [0.07, 0.17, 51.13], [-7.41, 9.97, 51.64], [-3.92, 10.35, 49.28], [-3.97, 2.95, 49.27], [-1.32, 6.06, 48.99], [0.97, 7.13, 48.93], [-2.59, 9.63, 46.91], [2.35, 6.21, 46.91], [2.55, 3.63, 46.91], [-0.05, 0.07, 46.91], [1.02, 7.1, 44.84], [-1.37, 6.23, 44.72], [-3.84, 2.84, 44.71], [-3.92, 10.49, 44.59], [2.34, 6.24, 42.51], [-2.58, 9.61, 42.52], [0.09, 0.24, 42.51], [2.41, 3.46, 42.51], [-3.92, 10.49, 40.44], [-3.83, 2.84, 40.32], [-1.37, 6.23, 40.31], [1.01, 7.1, 40.19], [-2.59, 9.63, 38.11], [2.35, 6.21, 38.12], [2.55, 3.63, 38.12], [-0.05, 0.07, 38.12], [1.02, 7.1, 36.04], [-1.37, 6.23, 35.92], [-3.84, 2.84, 35.91], [-3.92, 10.49, 35.79], [2.34, 6.24, 33.72], [-2.58, 9.61, 33.72], [0.09, 0.24, 33.72], [2.41, 3.46, 33.72], [-3.98, 10.49, 31.63], [-3.84, 2.84, 31.51], [-1.43, 6.31, 31.45], [1.0, 7.1, 31.52], [0.21, 2.35, 29.92], [2.18, 6.09, 29.41], [-7.24, 10.27, 29.18], [4.73, 6.61, 28.93], [0.47, 7.21, 27.87], [-7.35, 9.02, 26.97]], "largest_force_eV_per_A": 0.02}, "notes_on_the_results": {"warnings": ["Cu₂CdGeTe₄'s bare levels, and so the dipole, are those of its partly filled plane, and may be far from a real surface's. So may the line-up, where the crystals hardly bond.", "The joined cell has rearranged, moving an atom of Cu in Cu₂CdGeTe₄ by 1.2 Å, and another search could end elsewhere."]}, "run_times": ["structure search with the learned potential PET-MAD and D3 (264 atoms): 414 s on 16 vCPUs (Intel Xeon).", "r²SCAN+rVV10 potentials and edges of a bulk crystal in our DFT code, 2 runs (8 atoms): 4 to 7 s each on 16 vCPUs (AMD EPYC).", "HSE06 band edges of a bulk crystal in our DFT code, 2 runs (8 atoms): 5 to 37 s each on 16 vCPUs (AMD EPYC).", "r²SCAN+rVV10 relaxation of a slab in our DFT code, 3 runs (96 to 264 atoms): 93 to 2,027 s each on 16 vCPUs (Intel Xeon).", "r²SCAN+rVV10 single point of a slab in our DFT code (264 atoms): 528 s on 60 vCPUs (Intel Xeon).", "r²SCAN+rVV10 single point of a slab in our DFT code, 2 runs (96 to 168 atoms): 191 to 206 s each on 16 vCPUs (Intel Xeon)."]}